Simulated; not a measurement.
{"series": "Reactions with CH3CH(CH3)OH in the gas: protolysis, by its H–CH3CH(CH3)O, at a precursor's H", "what_changes": "the precursor, which may be a fragment of one or the product of its earlier exchanges, and may never have been made", "about": "These values are gathered from the members' own records, and the series may have further members that aren't given here. A pair of members is compared in the methods that have both. The methods disagree on it if two put it in opposite orders, each by more than any stated margin, and it's otherwise too close to tell if one is within that margin. Signs are counted likewise. A percentage is null where the mean size is within the margin. Agreement between methods doesn't show that they're right.", "quantities": [{"quantity": "the reaction's enthalpy at 298 K, in kJ/mol", "methods_and_checks": ["Single points in def2-TZVPD in PySCF, on ωB97X-D3(BJ) structures (or in a few cases ωB97X-V's) that the learned potential OrbMol-v2 proposed, with harmonic thermal terms. Each is one reaction of free molecules in the gas, which was listed by rule, and the pair may react faster in another way. Against measurements on small molecules, ωB97M-V missed three of our five marks. Its reaction enthalpies are off by 7 kJ/mol on average (8%) in 27 cases with no transition metal, which passed, and by 20 (24%) in 14 with one, which missed. Its 16 rates of abstraction are off threefold on average, which passed. Its 12 other rates are off twentyfold, and their changes between like cases by 106%, which missed. The worst are its only two of transition metals: Ti(NMe2)4 with NH3 is ten million times too slow, for no known reason, and Fe(CO)4 with H2, which changes spin, 20,000 times too fast. Its 20 activation energies are off by 7 kJ/mol (42%), which missed. In that order CCSD(T), which lacks that Ti case, is off by 6%, 16%, elevenfold, eightfold and 21%. Four more cases have no calculated rate. Nearly all the rates are of silanes and germanes, and none is of Mo, W, Ru, Rh or Ir, nor of an exchange between centres, a silylation, an addition to an oxo or a transfer of O."], "members": [{"member": "AlH(CH3)2 + CH3CH(CH3)OH → Al(CH3CH(CH3)O)(CH3)2 + H2", "note": "Its own record has doubts.", "ωB97M-V": -133.2, "PW6B95-D3(BJ)": -133.4, "PBE0-D3(BJ)": -126.7, "r²SCAN-D4": -140.2}, {"member": "GeH4 + CH3CH(CH3)OH → GeH3OCH(CH3)2 + H2", "ωB97M-V": -11.2, "PW6B95-D3(BJ)": -11.7, "PBE0-D3(BJ)": -5.8, "r²SCAN-D4": -14.9}, {"member": "MoH2Cp2 + CH3CH(CH3)OH → MoH(CH3CH(CH3)O)Cp2 + H2 (Cp is cyclopentadienyl, C5H5)", "ωB97M-V": 29.3, "PW6B95-D3(BJ)": 23.2, "PBE0-D3(BJ)": 35.9, "r²SCAN-D4": 14.6}, {"member": "SiH2Cl2 + CH3CH(CH3)OH → SiHCl2OCH(CH3)2 + H2", "ωB97M-V": -112.7, "PW6B95-D3(BJ)": -111.0, "PBE0-D3(BJ)": -104.5, "r²SCAN-D4": -116.4}, {"member": "SiH2I2 + CH3CH(CH3)OH → SiHI2OCH(CH3)2 + H2", "ωB97M-V": -105.4, "PW6B95-D3(BJ)": -104.7, "PBE0-D3(BJ)": -97.3, "r²SCAN-D4": -108.0}, {"member": "SiH3N(CH3)2 + CH3CH(CH3)OH → SiH2(N(CH3)2)(OCH(CH3)2) + H2", "ωB97M-V": -107.5, "PW6B95-D3(BJ)": -106.0, "PBE0-D3(BJ)": -99.1, "r²SCAN-D4": -109.7}, {"member": "SiHCl3 + CH3CH(CH3)OH → SiCl3OCH(CH3)2 + H2", "ωB97M-V": -110.1, "PW6B95-D3(BJ)": -107.7, "PBE0-D3(BJ)": -101.4, "r²SCAN-D4": -113.6}, {"member": "WH2Cp2 + CH3CH(CH3)OH → WH(CH3CH(CH3)O)Cp2 + H2 (Cp is cyclopentadienyl, C5H5)", "ωB97M-V": 14.9, "PW6B95-D3(BJ)": 10.4, "PBE0-D3(BJ)": 22.6, "r²SCAN-D4": 3.9}], "agreement": {"margin": 4.0, "all methods": {"on_each_member's_sign": {"agree": 7, "disagree": 0, "too_close_to_tell": 1}, "on_each_pair's_order": {"agree": 24, "disagree": 0, "too_close_to_tell": 4}}, "PW6B95-D3(BJ) against ωB97M-V": {"on_each_member's_sign": {"agree": 8, "disagree": 0}, "on_each_pair's_order": {"agree": 24, "disagree": 0, "too_close_to_tell": 4}, "mean_difference": -0.625, "mean_absolute_difference_as_percent_of_the_mean_size": 2.8, "mean_absolute_difference_in_changes_between_members_as_percent_of_their_mean_size": 4.7}, "PBE0-D3(BJ) against ωB97M-V": {"on_each_member's_sign": {"agree": 8, "disagree": 0}, "on_each_pair's_order": {"agree": 25, "disagree": 0, "too_close_to_tell": 3}, "mean_difference": 7.45, "mean_absolute_difference_as_percent_of_the_mean_size": 9.5, "mean_absolute_difference_in_changes_between_members_as_percent_of_their_mean_size": 1.8}, "r²SCAN-D4 against ωB97M-V": {"on_each_member's_sign": {"agree": 7, "disagree": 0, "too_close_to_tell": 1}, "on_each_pair's_order": {"agree": 25, "disagree": 0, "too_close_to_tell": 3}, "mean_difference": -6.05, "mean_absolute_difference_as_percent_of_the_mean_size": 7.8, "mean_absolute_difference_in_changes_between_members_as_percent_of_their_mean_size": 6.7}}}, {"quantity": "the enthalpy of the fastest path's highest saddle over the free reactants at 298 K, in kJ/mol", "methods_and_checks": ["Single points in def2-TZVPD in PySCF, on ωB97X-D3(BJ) structures (or in a few cases ωB97X-V's) that the learned potential OrbMol-v2 proposed, with harmonic thermal terms. Each is one reaction of free molecules in the gas, which was listed by rule, and the pair may react faster in another way. Against measurements on small molecules, ωB97M-V missed three of our five marks. Its reaction enthalpies are off by 7 kJ/mol on average (8%) in 27 cases with no transition metal, which passed, and by 20 (24%) in 14 with one, which missed. Its 16 rates of abstraction are off threefold on average, which passed. Its 12 other rates are off twentyfold, and their changes between like cases by 106%, which missed. The worst are its only two of transition metals: Ti(NMe2)4 with NH3 is ten million times too slow, for no known reason, and Fe(CO)4 with H2, which changes spin, 20,000 times too fast. Its 20 activation energies are off by 7 kJ/mol (42%), which missed. In that order CCSD(T), which lacks that Ti case, is off by 6%, 16%, elevenfold, eightfold and 21%. Four more cases have no calculated rate. Nearly all the rates are of silanes and germanes, and none is of Mo, W, Ru, Rh or Ir, nor of an exchange between centres, a silylation, an addition to an oxo or a transfer of O."], "members": [{"member": "AlH(CH3)2 + CH3CH(CH3)OH → Al(CH3CH(CH3)O)(CH3)2 + H2", "note": "Its own record has doubts.", "ωB97M-V": -37.3, "PW6B95-D3(BJ)": -38.1, "PBE0-D3(BJ)": -45.2, "r²SCAN-D4": -57.7}, {"member": "GeH4 + CH3CH(CH3)OH → GeH3OCH(CH3)2 + H2", "ωB97M-V": 175.3, "PW6B95-D3(BJ)": 174.9, "PBE0-D3(BJ)": 165.9, "r²SCAN-D4": 159.7}, {"member": "MoH2Cp2 + CH3CH(CH3)OH → MoH(CH3CH(CH3)O)Cp2 + H2 (Cp is cyclopentadienyl, C5H5)", "ωB97M-V": 230.1, "PW6B95-D3(BJ)": 220.2, "PBE0-D3(BJ)": 220.1, "r²SCAN-D4": 200.1}, {"member": "SiH2Cl2 + CH3CH(CH3)OH → SiHCl2OCH(CH3)2 + H2", "ωB97M-V": 101.2, "PW6B95-D3(BJ)": 100.2, "PBE0-D3(BJ)": 93.8, "r²SCAN-D4": 88.3}, {"member": "SiH2I2 + CH3CH(CH3)OH → SiHI2OCH(CH3)2 + H2", "ωB97M-V": 104.6, "PW6B95-D3(BJ)": 102.6, "PBE0-D3(BJ)": 96.2, "r²SCAN-D4": 93.0}, {"member": "SiH3N(CH3)2 + CH3CH(CH3)OH → SiH2(N(CH3)2)(OCH(CH3)2) + H2", "ωB97M-V": 106.5, "PW6B95-D3(BJ)": 106.4, "PBE0-D3(BJ)": 98.6, "r²SCAN-D4": 93.7}, {"member": "SiHCl3 + CH3CH(CH3)OH → SiCl3OCH(CH3)2 + H2", "ωB97M-V": 106.6, "PW6B95-D3(BJ)": 105.4, "PBE0-D3(BJ)": 98.7, "r²SCAN-D4": 93.6}, {"member": "WH2Cp2 + CH3CH(CH3)OH → WH(CH3CH(CH3)O)Cp2 + H2 (Cp is cyclopentadienyl, C5H5)", "ωB97M-V": 231.4, "PW6B95-D3(BJ)": 223.9, "PBE0-D3(BJ)": 222.7, "r²SCAN-D4": 205.5}], "agreement": {"margin": 4.0, "all methods": {"on_each_member's_sign": {"agree": 8, "disagree": 0}, "on_each_pair's_order": {"agree": 23, "disagree": 0, "too_close_to_tell": 5}}, "PW6B95-D3(BJ) against ωB97M-V": {"on_each_member's_sign": {"agree": 8, "disagree": 0}, "on_each_pair's_order": {"agree": 23, "disagree": 0, "too_close_to_tell": 5}, "mean_difference": -2.86, "mean_absolute_difference_as_percent_of_the_mean_size": 2.1, "mean_absolute_difference_in_changes_between_members_as_percent_of_their_mean_size": 3.9}, "PBE0-D3(BJ) against ωB97M-V": {"on_each_member's_sign": {"agree": 8, "disagree": 0}, "on_each_pair's_order": {"agree": 23, "disagree": 0, "too_close_to_tell": 5}, "mean_difference": -8.45, "mean_absolute_difference_as_percent_of_the_mean_size": 6.2, "mean_absolute_difference_in_changes_between_members_as_percent_of_their_mean_size": 1.0}, "r²SCAN-D4 against ωB97M-V": {"on_each_member's_sign": {"agree": 8, "disagree": 0}, "on_each_pair's_order": {"agree": 23, "disagree": 0, "too_close_to_tell": 5}, "mean_difference": -17.8, "mean_absolute_difference_as_percent_of_the_mean_size": 13.0, "mean_absolute_difference_in_changes_between_members_as_percent_of_their_mean_size": 8.0}}}]}